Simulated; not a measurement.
{"series": "Zn clusters on Ti(0001)", "what_changes": "the number of atoms", "about": "These values are gathered from the members' own records, and the series may have further members that aren't given here. A pair of members is compared in the methods that have both. The methods disagree on it if two put it in opposite orders, each by more than any stated margin, and it's otherwise too close to tell if one is within that margin. Signs are counted likewise. A percentage is null where the mean size is within the margin. Agreement between methods doesn't show that they're right.", "quantities": [{"quantity": "heaped less flat, for the whole cluster (positive if flat is lower), in eV", "methods_and_checks": ["Slab DFT in our DFT code, on the lowest flat and heaped clusters that a search with learned potentials and DFT found. Each semilocal method relaxed those, and any hybrid's or VASP's values are single points. A positive binding is a gain. One that breaks or much stretches a bond of the slab counts as reacted, and is used only where no other was found, or where most clusters react. A cluster is heaped if an atom sits on top of others, or stands over 1.2 Å above one and clearly further from the slab, so an upright one counts. Any other is called flat, and can be tilted, puckered or even three-dimensional. Either may be a saddle. This method missed our own marks against measurements. In r²SCAN+rVV10, dimers' binding on metals had a median error of 47% (0.09 eV; always guessing the measured median gives 34%), too strong in 6 of 14, with the right sign in 10 of 11 changes over 0.1 eV. Lone atoms' binding, nearly all on metals, had a median error of 26% (0.53 eV; always guessing the measured median gives 15%), too strong in 21 of 26, with the right sign in 48 of 62 changes over 0.1 eV. Whether the flat cluster of six is the lower gave the observed wetting in 50 of 59 pairs, and wrongly said 'wets' in 9 and 'does not wet' in 0, while guessing that metals alone are wetted gets 50. No nitride, silica or passivated face was among these. The search can miss a form's lowest cluster, and the slab, its mesh or a sheet's cell can be too small. A search of twice the effort from another seed, on 25 random pairs whose surface mostly stays intact, ended over 0.1 eV lower for 8 of 129 structures and as much higher for 1 (by at most 1.2 eV, or 11% of that one's binding against free atoms). It found 6 forms that the first hadn't, and missed 3. With a denser mesh (and a metal one layer thicker) or a wider sheet, the binding per atom of 12 clusters of four against free atoms moved by at most 0.09 eV (2%). Heaped less flat moved by at most 0.11 eV (10% of its mean size), but for one case whose new search missed the lowest heap, by 2.0 eV."], "members": [{"member": "2 atoms", "note": "Its own record lists doubts.", "PBEsol": 1.38, "r²SCAN+rVV10": 1.28, "RPBE": 0.96}, {"member": "3 atoms", "note": "Its own record lists doubts.", "PBEsol": 1.27, "r²SCAN+rVV10": 1.17, "RPBE": 0.99}, {"member": "4 atoms", "note": "Its own record lists doubts.", "PBEsol": 1.05, "RPBE": 0.87}, {"member": "5 atoms", "note": "Its own record lists doubts.", "PBEsol": 1.28, "r²SCAN+rVV10": 1.17, "RPBE": 0.95}, {"member": "6 atoms", "note": "Its own record lists doubts.", "PBEsol": 0.67, "r²SCAN+rVV10": 0.5, "RPBE": 0.65}], "agreement": {"margin": 0.05, "all methods": {"on_each_member's_sign": {"agree": 5, "disagree": 0}, "on_each_pair's_order": {"agree": 7, "disagree": 0, "too_close_to_tell": 3}}, "RPBE against PBEsol": {"on_each_member's_sign": {"agree": 5, "disagree": 0}, "on_each_pair's_order": {"agree": 7, "disagree": 0, "too_close_to_tell": 3}, "mean_difference": -0.246, "mean_absolute_difference_as_percent_of_the_mean_size": 21.8, "mean_absolute_difference_in_changes_between_members_as_percent_of_their_mean_size": 57.6}, "r²SCAN+rVV10 against PBEsol": {"on_each_member's_sign": {"agree": 4, "disagree": 0}, "on_each_pair's_order": {"agree": 5, "disagree": 0, "too_close_to_tell": 1}, "mean_difference": -0.12, "mean_absolute_difference_as_percent_of_the_mean_size": 10.4, "mean_absolute_difference_in_changes_between_members_as_percent_of_their_mean_size": 10.3}}}, {"quantity": "binding of the last atom, against a lone adatom, in eV", "methods_and_checks": ["Slab DFT in our DFT code, on the lowest flat and heaped clusters that a search with learned potentials and DFT found. Each semilocal method relaxed those, and any hybrid's or VASP's values are single points. A positive binding is a gain. One that breaks or much stretches a bond of the slab counts as reacted, and is used only where no other was found, or where most clusters react. A cluster is heaped if an atom sits on top of others, or stands over 1.2 Å above one and clearly further from the slab, so an upright one counts. Any other is called flat, and can be tilted, puckered or even three-dimensional. Either may be a saddle. This method missed our own marks against measurements. In r²SCAN+rVV10, dimers' binding on metals had a median error of 47% (0.09 eV; always guessing the measured median gives 34%), too strong in 6 of 14, with the right sign in 10 of 11 changes over 0.1 eV. Lone atoms' binding, nearly all on metals, had a median error of 26% (0.53 eV; always guessing the measured median gives 15%), too strong in 21 of 26, with the right sign in 48 of 62 changes over 0.1 eV. Whether the flat cluster of six is the lower gave the observed wetting in 50 of 59 pairs, and wrongly said 'wets' in 9 and 'does not wet' in 0, while guessing that metals alone are wetted gets 50. No nitride, silica or passivated face was among these. The search can miss a form's lowest cluster, and the slab, its mesh or a sheet's cell can be too small. A search of twice the effort from another seed, on 25 random pairs whose surface mostly stays intact, ended over 0.1 eV lower for 8 of 129 structures and as much higher for 1 (by at most 1.2 eV, or 11% of that one's binding against free atoms). It found 6 forms that the first hadn't, and missed 3. With a denser mesh (and a metal one layer thicker) or a wider sheet, the binding per atom of 12 clusters of four against free atoms moved by at most 0.09 eV (2%). Heaped less flat moved by at most 0.11 eV (10% of its mean size), but for one case whose new search missed the lowest heap, by 2.0 eV."], "members": [{"member": "2 atoms", "note": "Its own record lists doubts.", "PBEsol": 0.07, "r²SCAN+rVV10": 0.18, "RPBE": 0.05}, {"member": "3 atoms", "note": "Its own record lists doubts.", "PBEsol": 0.12, "r²SCAN+rVV10": 0.29, "RPBE": 0.09}, {"member": "4 atoms", "note": "Its own record lists doubts.", "PBEsol": 0.14, "r²SCAN+rVV10": 0.17, "RPBE": 0.02}, {"member": "5 atoms", "note": "Its own record lists doubts.", "PBEsol": 0.22, "r²SCAN+rVV10": 0.38, "RPBE": 0.02}, {"member": "6 atoms", "note": "Its own record lists doubts.", "PBEsol": 0.21, "r²SCAN+rVV10": 0.4, "RPBE": 0.15}], "agreement": {"margin": 0.05, "all methods": {"on_each_member's_sign": {"agree": 2, "disagree": 0, "too_close_to_tell": 3}, "on_each_pair's_order": {"agree": 3, "disagree": 1, "too_close_to_tell": 6}}, "r²SCAN+rVV10 against PBEsol": {"on_each_member's_sign": {"agree": 5, "disagree": 0}, "on_each_pair's_order": {"agree": 6, "disagree": 0, "too_close_to_tell": 4}, "mean_difference": 0.132, "mean_absolute_difference_as_percent_of_the_mean_size": 86.8, "mean_absolute_difference_in_changes_between_members_as_percent_of_their_mean_size": 97.4}, "RPBE against PBEsol": {"on_each_member's_sign": {"agree": 2, "disagree": 0, "too_close_to_tell": 3}, "on_each_pair's_order": {"agree": 3, "disagree": 1, "too_close_to_tell": 6}, "mean_difference": -0.086, "mean_absolute_difference_as_percent_of_the_mean_size": 56.6, "mean_absolute_difference_in_changes_between_members_as_percent_of_their_mean_size": 115.4}}}, {"quantity": "energy per atom over the bulk metal, in eV", "methods_and_checks": ["Slab DFT in our DFT code, on the lowest flat and heaped clusters that a search with learned potentials and DFT found. Each semilocal method relaxed those, and any hybrid's or VASP's values are single points. A positive binding is a gain. One that breaks or much stretches a bond of the slab counts as reacted, and is used only where no other was found, or where most clusters react. A cluster is heaped if an atom sits on top of others, or stands over 1.2 Å above one and clearly further from the slab, so an upright one counts. Any other is called flat, and can be tilted, puckered or even three-dimensional. Either may be a saddle. This method missed our own marks against measurements. In r²SCAN+rVV10, dimers' binding on metals had a median error of 47% (0.09 eV; always guessing the measured median gives 34%), too strong in 6 of 14, with the right sign in 10 of 11 changes over 0.1 eV. Lone atoms' binding, nearly all on metals, had a median error of 26% (0.53 eV; always guessing the measured median gives 15%), too strong in 21 of 26, with the right sign in 48 of 62 changes over 0.1 eV. Whether the flat cluster of six is the lower gave the observed wetting in 50 of 59 pairs, and wrongly said 'wets' in 9 and 'does not wet' in 0, while guessing that metals alone are wetted gets 50. No nitride, silica or passivated face was among these. The search can miss a form's lowest cluster, and the slab, its mesh or a sheet's cell can be too small. A search of twice the effort from another seed, on 25 random pairs whose surface mostly stays intact, ended over 0.1 eV lower for 8 of 129 structures and as much higher for 1 (by at most 1.2 eV, or 11% of that one's binding against free atoms). It found 6 forms that the first hadn't, and missed 3. With a denser mesh (and a metal one layer thicker) or a wider sheet, the binding per atom of 12 clusters of four against free atoms moved by at most 0.09 eV (2%). Heaped less flat moved by at most 0.11 eV (10% of its mean size), but for one case whose new search missed the lowest heap, by 2.0 eV."], "members": [{"member": "2 atoms", "note": "Its own record lists doubts.", "PBEsol": -0.32, "r²SCAN+rVV10": -0.12, "RPBE": -0.47}, {"member": "3 atoms", "note": "Its own record lists doubts.", "PBEsol": -0.35, "r²SCAN+rVV10": -0.18, "RPBE": -0.49}, {"member": "4 atoms", "note": "Its own record lists doubts.", "PBEsol": -0.37, "r²SCAN+rVV10": -0.19, "RPBE": -0.49}, {"member": "5 atoms", "note": "Its own record lists doubts.", "PBEsol": -0.39, "r²SCAN+rVV10": -0.23, "RPBE": -0.48}, {"member": "6 atoms", "note": "Its own record lists doubts.", "PBEsol": -0.41, "r²SCAN+rVV10": -0.26, "RPBE": -0.5}], "agreement": {"margin": 0.04, "all methods": {"on_each_member's_sign": {"agree": 5, "disagree": 0}, "on_each_pair's_order": {"agree": 0, "disagree": 0, "too_close_to_tell": 10}}, "r²SCAN+rVV10 against PBEsol": {"on_each_member's_sign": {"agree": 5, "disagree": 0}, "on_each_pair's_order": {"agree": 4, "disagree": 0, "too_close_to_tell": 6}, "mean_difference": 0.172, "mean_absolute_difference_as_percent_of_the_mean_size": 46.7, "mean_absolute_difference_in_changes_between_members_as_percent_of_their_mean_size": 54.5}, "RPBE against PBEsol": {"on_each_member's_sign": {"agree": 5, "disagree": 0}, "on_each_pair's_order": {"agree": 0, "disagree": 0, "too_close_to_tell": 10}, "mean_difference": -0.118, "mean_absolute_difference_as_percent_of_the_mean_size": 32.1, "mean_absolute_difference_in_changes_between_members_as_percent_of_their_mean_size": 77.3}}}]}